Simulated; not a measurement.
{"reaction": "Zr(N(CH3)2)4 + Zn(C2H5)2 → Zr(N(CH3)2)3(C2H5) + Zn(N(CH3)2)(C2H5)", "what": "Exchange of ligands in the gas: N(CH3)2 on Zr changes places with C2H5 on the Zn of Zn(C2H5)2.", "about": "One reaction of two uncharged molecules in the gas. The first is a precursor for atomic layer or chemical vapour deposition, a fragment of one or the product of its earlier exchanges, and the other a co-reactant, etchant, by-product or radical that it may meet. Such reactions run where doses overlap, and are only analogues of those on a surface. The reaction was listed by rule, so the same pair may react faster in another way, and its molecules may never have been made. Each is taken as a monomer, though some, such as BH3 and many of Al's, dimerise. Formulas show which atoms are joined, and no multiple bonds.", "method": {"program": "PySCF 2.15.1, in Gaussian basis sets with density fitting. Elements beyond Kr have scalar-relativistic core potentials, and lighter ones no relativity.", "search": "The learned potential OrbMol-v2 searched each molecule's shapes, conformers and spins. It sought the path from random guesses with the bonds half made, and by drawing the free molecules together, and followed each saddle down on both sides. Isomers of one complex are taken to interconvert freely.", "structures": "The lowest few forms of each molecule and the lowest path's saddles were relaxed in ωB97X-D3(BJ), in def2-TZVP with def2-SVP on C and H. So were that path's intermediates, and the reactants' complex and the deepest one where the potential binds them by over 34 kJ/mol, in one whole spin. That functional also gave the harmonic vibrations (by finite differences), the dipoles, the Mayer bond orders and the Hirshfeld charges, whose free atoms are spherical, spin-restricted Hartree–Fock ones.", "energies": "Single points on those structures in def2-TZVPD, with no counterpoise correction. ωB97M-V is the main method, and each molecule has the spin that is lowest in it. Open shells are unrestricted, and so is a singlet saddle, pair's complex or molecule with a partly filled d shell, where ωB97X-D3(BJ) finds that lower. Those states were tested for stability only in that functional, from which the others start. The d⁰ molecules of Cr, Ru and Os were tested too, unless a doubt says otherwise, but are taken as open shells only where all four functionals prefer that by 8 kJ/mol or more, since exact exchange favours it. Other singlet molecules are restricted and untested. r²SCAN has no exact exchange, and usually puts barriers too low. Spin–orbit coupling is left out, but for the levels of free O, OH and halogen atoms, which are from separate first-order PBE0 runs in our DFT code.", "thermal_terms": "Ideal gases at 1 bar, of rigid rotors with unscaled harmonic vibrations, each in one conformer. The entropy of modes under about 100 cm⁻¹ is damped by Grimme's formula. All the methods share these terms.", "rates": "Transition-state theory from the free reactants over each saddle, with Eckart's tunnelling. That is in series with their meeting, as hard spheres 5 Å across, and with the products' parting, by detailed balance with such a meeting (or for a single product, with its falling apart at kT/h). They're forward rates, in the limit of high pressure, with any complex in a steady state. An error of 10 kJ/mol changes one eightfold at 300 °C. The shared entropies' error can be tenfold too, and isn't in the spread."}, "known_errors": ["Against measurements on small molecules, ωB97M-V missed three of our five marks. Its reaction enthalpies are off by 7 kJ/mol on average (8%) in 27 cases with no transition metal, which passed, and by 20 (24%) in 14 with one, which missed. Its 16 rates of abstraction are off threefold on average, which passed. Its 12 other rates are off twentyfold, and their changes between like cases by 106%, which missed. The worst are its only two of transition metals: Ti(NMe2)4 with NH3 is ten million times too slow, for no known reason, and Fe(CO)4 with H2, which changes spin, 20,000 times too fast. Its 20 activation energies are off by 7 kJ/mol (42%), which missed. In that order CCSD(T), which lacks that Ti case, is off by 6%, 16%, elevenfold, eightfold and 21%. Four more cases have no calculated rate. Nearly all the rates are of silanes and germanes, and none is of Mo, W, Ru, Rh or Ir, nor of an exchange between centres, a silylation, an addition to an oxo or a transfer of O.", "In 47 random cases with a rate, most of them small, a separate search from other random starts gave one over ten times higher in 1 (2%), by 300,000 times, and over ten times lower in 2.", "DFT refines only the potential's lowest saddle for a stage, unless that fails. "], "molecules": {"Zr(N(CH3)2)4": {"spin": "singlet", "reacting_bonds": ["Zr–N 2.05 Å, order 0.90"], "charges_e": ["Zr +0.67"], "dipole_D": 0.02, "symmetry_number": 2}, "Zn(C2H5)2": {"spin": "singlet", "reacting_bonds": ["Zn–C 1.96 Å, order 0.97"], "charges_e": ["Zn +0.48"], "dipole_D": 0.13, "symmetry_number": 2}, "Zr(N(CH3)2)3(C2H5)": {"spin": "singlet", "reacting_bonds": ["Zr–C 2.26 Å, order 0.97"], "charges_e": ["Zr +0.64"], "dipole_D": 1.43, "symmetry_number": 1}, "Zn(N(CH3)2)(C2H5)": {"spin": "singlet", "reacting_bonds": ["Zn–N 1.82 Å, order 0.98"], "charges_e": ["Zn +0.50"], "dipole_D": 0.35, "symmetry_number": 1}}, "reaction_enthalpy_at_298_K_kJ_mol": {"ωB97M-V": 70.5, "PW6B95-D3(BJ)": 69.6, "PBE0-D3(BJ)": 71.5, "r²SCAN-D4": 69.5, "range": "2.0 kJ/mol, 3% of their mean size", "signs": "agree"}, "of_which_zero_point_kJ_mol": 0.8, "reaction_entropy_at_298_K_J_mol_K": 10.8, "ωB97M-V_reaction_free_energy_at_1_bar_kJ_mol": {"100 °C": 66.0, "200 °C": 64.2, "300 °C": 62.3, "400 °C": 60.3}, "paths": [{"whole_spin": "singlet", "tries": 100, "path": "The lowest found. A lower one may exist.", "stages": [{"no_barrier": "On the potential the free products can fall together into the reactants' complex with no barrier. ωB97X-D3(BJ) single points at 22 places on that approach, from +8 to -138 kJ/mol over those molecules in their lowest spins, show none over 4 kJ/mol, though one between two of them wouldn't show, and that functional and basis tend to bind more than ωB97M-V does."}], "lowest_complexes_found": [{"what": "the reactants' complex", "enthalpy_over_the_free_reactants_at_298_K_kJ_mol": {"ωB97M-V": -43.3, "PW6B95-D3(BJ)": -42.9, "PBE0-D3(BJ)": -38.0, "r²SCAN-D4": -38.6, "range": "5.3 kJ/mol, 13% of their mean size", "signs": "agree"}, "entropy_at_298_K_J_mol_K": -199.8, "parting": ["Zr–N 2.10 Å, order 0.69", "Zn–C 2.02 Å, order 0.92"], "forming": ["Zr–C 3.12 Å, order 0.17", "Zn–N 2.31 Å, order 0.20"], "charge_on_the_first_reactants_atoms_e": 0.13}]}], "rates": {"no_saddle": "The methods enter only by the reaction's free energy, so their agreement says nothing of the rate's error.", "°C": [100, 200, 300, 400], "log10_rate_constant_cm3_per_molecule_and_s": {"ωB97M-V": [-18.9, -16.7, -15.2, -14.2], "PW6B95-D3(BJ)": [-18.7, -16.6, -15.1, -14.1], "PBE0-D3(BJ)": [-19.0, -16.8, -15.3, -14.3], "r²SCAN-D4": [-18.7, -16.6, -15.1, -14.1], "range": [0.3, 0.2, 0.2, 0.2]}, "ωB97M-V_log10_chance_per_collision": [-9.2, -7.1, -5.7, -4.7], "ωB97M-V_limited_at_300_°C_by": "the products' parting, so this is only a ceiling, and the need to line up can make the real rate far lower"}, "run_times": ["search over shapes, conformers and spins, with the learned potential OrbMol-v2, 2 runs (35 to 37 atoms): 177 to 197 s each on 16 vCPUs (AMD EPYC).", "ωB97X-D3(BJ) relaxations and vibrations, and single points in four functionals, in PySCF, 2 runs (35 to 37 atoms): 4,657 to 5,723 s each on 16 vCPUs (AMD EPYC).", "search over shapes, conformers and spins, with the learned potential OrbMol-v2, 2 runs (15 to 17 atoms): 30 to 48 s each on 4 vCPUs (AMD EPYC).", "ωB97X-D3(BJ) relaxations and vibrations, and single points in four functionals, in PySCF, 2 runs (15 to 17 atoms): 303 to 546 s each on 8 vCPUs (AMD EPYC).", "search for a reaction's path, with the learned potential OrbMol-v2 (52 atoms): 3,689 s on 16 vCPUs (AMD EPYC).", "ωB97X-D3(BJ) single points along a path, in PySCF (52 atoms): 2,271 s on 32 vCPUs (AMD EPYC).", "ωB97X-D3(BJ) relaxation of a complex, its vibrations, and single points in four functionals, in PySCF (52 atoms): 28,150 s on 32 vCPUs (Intel Xeon)."]}